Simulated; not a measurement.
{"formula": "MnFeN2", "space_group": "R3m", "property": "magnetocrystalline anisotropy and orbital moments", "method": {"name": "r²SCAN with spin–orbit coupling, in the projected form, by second variation, summed by tetrahedra, without the spins' canting", "program": "dft", "known_error": "On 20 ferromagnetic metals in our tests, given their measured structures and orders, it had the measured easy direction for 16 and the anisotropy constant within a factor of two for 10, but another order can reverse its sign. r²SCAN has no unique form for spins that can tilt. On 60 random magnets with small cells, in the DFT code but with smearing, older PAW data and coarser k-meshes, the spin–orbit part in its multicollinear form, which we trust less, differed from the projected form's by a median of 21%, and had the other sign for 6."}, "notes": ["The anisotropy is for 0 K, and includes the dipolar energy. We haven't tested the orbital moments against measurements.", "An element's sites are numbered as they come in the structure.", "The remaining notes are on the crystal's structure and ground state.", "r²SCAN can give a metal moments that are too large, or that the real one lacks, and can choose the wrong order."], "caution": "The crystal's structure or ground state is in some doubt; see the notes after the results.", "values": {"anisotropy_constant_MJ_per_m3": 0.46, "anisotropy_energy_meV_per_magnetic_atom": 0.062, "easy_axis": "b", "hard_axis": "[1 0.50 0.14]", "direction_is_clear_of_the_k_point_error": true, "orbital_moments_μB": {"spins along b": {"Mn": -0.012, "Fe": 0.022, "N1": -0.005, "N2": 0.005}, "spins along [1 0.50 −0.22]": {"Mn": -0.01, "Fe": 0.024, "N1": 0.004, "N2": -0.003}}}, "structure": {"cell": {"a": 3.126, "c": 15.316}, "sites": [["Mn", "3a", 0, 0, 0], ["Fe", "3a", 0, 0, 0.4985], ["N", "3a", 0, 0, 0.1238], ["N", "3a", 0, 0, 0.6243]], "relaxed_in": "r²SCAN", "starting_structure": "a guess, made by putting other elements into another crystal's structure, and relaxing or resizing it with learned potentials"}, "ground_state": {"method": "r²SCAN", "program": "dft", "energy_above_hull_meV_per_atom": 73, "magnetic_order": "antiferromagnetic"}, "notes_on_the_results": {"notes": ["In the calculated order, spins are opposed in 2/3 of the Fe–Mn pairs at 3.11 Å and in 2/3 of the Fe–Fe pairs at 3.13 Å. The real crystal's pattern can be another.", "Spin–orbit coupling is added to the collinear state by second variation. In r²SCAN the spin moments within atomic spheres are Mn ±2.71, Fe ±3.03, N1 ±0.11, N2 ±0.10 μB. The magnetic atoms are taken to be those of Mn and Fe.", "The easiest direction is b. Spins along [1 0.50 −0.22] cost 0.062 meV per magnetic atom more, and along [1 0.50 0.14], the hardest, 0.188. The barrier between the first two is K = 0.46 MJ/m³, to within about 0.05 from the k-points and how they are summed. The order has less symmetry than the crystal, and this is for the domain whose spins are reversed by the shortest step along [110] and kept by that along b.", "In meV per magnetic atom, the energy along [1 0.50 −0.22] less that along b is made of +0.062 from spin–orbit coupling in second variation with smearing, −0.002 from removing the smearing and +0.002 from the dipolar fields between the atoms (without a sample's shape). Half the change in each element's spin–orbit energy is Mn +0.019, Fe +0.047, N −0.004. That splits what two elements cause together equally between them, and would add up to the first part if second order were exact.", "Orbital moments are means over a site's atoms, projected on orthogonalised (Löwdin) atomic orbitals, in second variation, and positive where parallel to the atom's spin.", "The dipolar part is summed over the spin density of the run without spin–orbit coupling. It leaves out each atom's field on itself, taking an atom to be all the points that lie nearest to it.", "In its projected form, r²SCAN sees the spin density only along the direction that is being tested, so a tilt of the spins away from that direction has no exchange field. Symmetry lets the spins cant when they lie along some of these directions. The projected form leaves out the energy of that canting, which can exceed the whole anisotropy, and reverse its sign.", "The finest k-mesh has 3,456 points. The directions' energies are summed on it by tetrahedra, which have no smearing but converge more slowly with the k-mesh. The density, the spin and orbital moments and the elements' shares have a Gaussian smearing of 0.1 eV. The PAW data and the cutoff, of 561 eV, are the defaults of the DFT code.", "The remaining notes are on the crystal's structure and ground state.", "In its magnetic order, a distortion strains the crystal by up to 1.9% and shifts atoms by up to 0.03 Å, which is averaged out in the structure that is given."]}, "run_times": {"this_property": ["r²SCAN single point (8 atoms, 432 k-points, spin-polarised): 29 s on 4 vCPUs (Intel Xeon).", "NumPy and SciPy, dipolar sum over the spin density: 4 s on 4 vCPUs (Intel Xeon).", "r²SCAN single point with force-theorem magnetic anisotropy, continued from the converged state (8 atoms, 432 k-points, 3,456-point k-mesh for the non-self-consistent bands, spin-polarised): 8.5 min on 4 vCPUs (Intel Xeon).", "Together these used 36 vCPU-minutes."]}}